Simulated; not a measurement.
{"formula": "Hf4GeN2", "space_group": "Cmcm", "property": "orbital make-up of the electronic states", "method": {"name": "r²SCAN, with Löwdin's projections of the states", "program": "our DFT code", "known_error": "In our tests on 61 crystals, our DFT code and VASP agreed within 0.05 eV on a centre and 1 point on a share nine times in ten, but another choice of orbitals often changes a share by 10 to 60% of itself, and typically moves a centre by 0.1 eV, or by 0.3 for an early metal's d and 0.7 for a metal's p."}, "notes": ["Our DFT code projects the states on free atoms' orbitals, made orthogonal by Löwdin's method, and our own script averages over energy, so counts and shares are approximate.", "A shell's centre is the mean energy of the middle 80% of its filled states, over all its element's atoms, and its marks are the means around their 10% and 90% points. Its count includes its share of the bonds, so a formally empty shell has one too.", "What a shell has below the lowest energy that is counted, as in the 2s bands of N, O and F, is left out, so its count can be short.", "Energies are from the Fermi level, and states are counted down to −12 eV, or −17 for Ge 4s. A shell may have gaps between its marks, so its centre is a mean and needn't be a level. Weight in a distant band can pull a mark far out, and the centre too.", "Densities of states are of both spins, and are converged to about 5%, except beside narrow peaks and in dips. Those at the Fermi level are averaged over about 0.1 eV, so beside a steep edge they take in its tail.", "The rest of the states lies in shells that aren't named, such as most elements' outer s, or in no orbital, as between the atoms. Most metals' empty p shells aren't projected on, so their neighbours' counts and shares take in part of that weight.", "These states are calculated without spin–orbit coupling, which would split Hf 5d."], "values": {"filled_shells": {"Hf 5d": {"electrons_per_atom": 2.8, "centre_eV": -3.23, "lower_mark_eV": -7.0, "upper_mark_eV": -0.7}, "Ge 4s": {"electrons_per_atom": 1.2, "centre_eV": -9.88, "lower_mark_eV": -10.7, "upper_mark_eV": -6.7}, "Ge 4p": {"electrons_per_atom": 3.0, "centre_eV": -3.66, "lower_mark_eV": -5.9, "upper_mark_eV": -1.8}, "N 2p": {"electrons_per_atom": 4.1, "centre_eV": -5.57, "lower_mark_eV": -6.9, "upper_mark_eV": -4.0}}, "states_at_the_fermi_level_per_eV_per_atom": 0.37, "mean_states_per_eV_per_atom_in_ranges_from_the_fermi_level": {"−1.5 to 0 eV": 0.39, "−0.3 to 0 eV": 0.3, "0 to 0.3 eV": 0.44, "0 to 1.5 eV": 0.43}, "shares_at_the_fermi_level_percent": {"Hf 5d": 83, "N 2p": 6, "Ge 4p": 3, "the rest": 7}, "states_at_the_fermi_level_per_eV_per_atom_of_its_element": {"Hf 5d": 0.54, "Ge 4s": 0.011, "Ge 4p": 0.083, "N 2p": 0.082}}, "structure": {"cell": {"a": 3.399, "b": 10.841, "c": 11.316}, "sites": [["Hf", "4a", 0, 0, 0], ["Hf", "4c", 0, 0.4216, 0.25], ["Hf", "8f", 0, 0.267, 0.6079], ["Ge", "4c", 0, 0.1069, 0.25], ["N", "8f", 0, 0.3656, 0.0627]], "relaxed_in": "r²SCAN", "starting_structure": "a guess, made by putting other elements into a known structure and scaling its cell"}, "ground_state": {"method": "r²SCAN", "program": "our DFT code", "energy_above_hull_meV_per_atom": 90, "magnetic_order": "none"}, "notes_on_the_results": {"notes": ["Within 1.5 eV of the Fermi level the density of states, per eV and atom and averaged over about 0.1 eV, is highest (0.67) at −1.40 eV. It stays above half of that from −1.63 to −0.73 eV, which reaches beyond those 1.5 eV. Within 1.5 eV of the Fermi level it is lowest (0.22) at −0.35 eV."]}, "run_times": {"this_property": ["Our DFT code, r²SCAN single point with density of states (14 atoms, 484 k-points, 2,400-point k-mesh for the density of states): 96 s on 16 vCPUs (AMD EPYC)."]}}